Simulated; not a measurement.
{"material": "P2₁2₁2₁ GeF₂(011) on Fm-3m Xe(110)", "family": "junctions of semiconductors and insulators", "design": {"substrate": "Xe", "film": "GeF2", "fit": 1}, "method": "One abrupt interface between two stoichiometric slabs in vacuum, at 0 K, with the film strained to the substrate. Indices are on the axes of each space group's standard setting. Each crystal was relaxed beforehand in r²SCAN+rVV10 in VASP. The learned potential PET-MAD ranked its faces and endings, and with D3 chose the arrangement, and but for magnetic metals and some other magnets set the film's thinning and inner displacements and each slab's far face, which DFT holds as they are. r²SCAN+rVV10 in our DFT code (PAW, 480 eV, dipole correction) relaxed up to 6 Å on each side of the interface, and the same atoms of each slab alone, for up to three pairs of endings. The values are those of the pair with the highest work of separation less the cost of its two cuts, which is the potential's less what the bare slabs gain in DFT. Band edges are those of the unstrained bulk crystals in HSE06, plus any spin–orbit shift from r²SCAN in VASP, lined up by the atoms' potentials in each slab's middle, and followed to the interface along any field there.", "check_against_measurements": {"summary": "The valence offsets were compared with published measurements on 103 pairs, whatever face was measured, and the conduction offsets on 40, many of them derived from measured gaps. They were 0.91 and 0.93 eV off (root mean square). Half of the valence offsets were within 0.38 eV, but 19 missed by over 1 eV, and the worst by 3.9 eV. Sorted afterwards, those with a face that is said to be made neutral by a partly filled plane, or with a warning of a field, did no better than predicting no change, and those with a gap of over 6 eV were about 1.2 eV off. The work and the dipole are unchecked. About a fifth of the library was added after this comparison: most of its magnets, ordered alloys and semimetals, every crystal of over 24 atoms, and those with Pr, Nd or a noble gas.", "properties": {"valence offset": {"bar": "missed, with a mean error in a change of 0.92 eV, against a bar of 0.35 and 1.76 for predicting no change", "least_change_taken_as_resolved": "0.95 eV"}, "conduction offset": {"bar": "missed, with a mean error in a change of 0.70 eV, against a bar of 0.35 and 1.42 for predicting no change", "least_change_taken_as_resolved": "0.95 eV"}}}, "known_limit": "Our DFT code often warns that a k-mesh, which is shifted off Γ, lacks the crystal's symmetry. For 107 bulk crystals with that warning, the HSE06 gaps were within 0.1 eV of VASP's. Its effect on the slabs is untested.", "warnings": ["Nothing tests how far the two crystals would react in time, or whether this interface could be grown. Other faces, endings or oxygen contents can give very different values."], "caution": "Some of these results are doubtful; see the notes after them.", "substrate": {"formula": "Xe", "space_group": "Fm-3m", "lattice_lengths_A": [6.121, 6.121, 6.121], "face": "(110)", "cells_in_the_ending": 1, "outer_planes_before_relaxing": "Xe, Xe at 2.2 Å", "hse06_gap_eV": 6.97, "r2scan_rvv10_gap_without_spin_orbit_coupling_eV": 6.83, "spin_orbit_coupling_included": true, "bare_ionisation_energy_eV": 7.96, "bare_electron_affinity_eV": 0.99}, "film": {"formula": "GeF2", "space_group": "P2_12_12_1", "lattice_lengths_A": [4.41, 5.09, 7.952], "face": "(011)", "cells_in_the_ending": 1, "outer_planes_before_relaxing": "GeF, F at 0.4 Å, F₂ at 0.9 Å, Ge at 1.1 Å", "on_the_relaxed_bare_face": "each element's outermost atom lies at a depth of 0.0 Å for Ge and 0.0 Å for F", "note": "The lattice lengths are the unstrained crystal's, and the bare levels the strained film's.", "hse06_gap_eV": 5.14, "r2scan_rvv10_gap_without_spin_orbit_coupling_eV": 4.42, "spin_orbit_coupling_included": true, "bare_ionisation_energy_eV": 7.5, "bare_electron_affinity_eV": 2.36}, "fit": "2 cells of GeF₂(011) on 3 of Xe(110), with [100] along [1-10], in 79.5 Å² and 147 atoms; the film is strained by −1.9% and −2.8% in the plane and +1.2% along its normal", "values": {"valence_offset_eV": 0.61, "conduction_offset_eV": -1.21, "work_of_separation_J_per_m2": 0.11, "shortest_distance_across_A": 3.42, "interface_dipole_eV": 0.16, "alignment": "straddling (type I), with the lower conduction edge in GeF₂ and the higher valence edge in GeF₂"}, "standard_errors": {}, "definitions": {"valence_offset_eV": "The film's valence edge less the substrate's.", "conduction_offset_eV": "The film's conduction edge less the substrate's.", "work_of_separation_J_per_m2": "The energy to part the interface into two relaxed slabs, with the film still strained.", "shortest_distance_across_A": "The shortest distance between an atom of the substrate and one of the film.", "interface_dipole_eV": "How far joining raises the film's levels against the substrate's, from where a common vacuum level puts them."}, "search": ["the learned potential PET-MAD, with D3's dispersion, relaxed 32 placings, and has a work of separation of 0.09 J/m² for this one", "GeF₂ ends, before relaxing and in one cell of its face, in GeF, F at 0.4 Å, F₂ at 0.9 Å, Ge at 1.1 Å", "GeF₂ is chiral, and the search may have laid it in either hand"], "other_endings": [], "bonding": "shortest distance across 3.42 Å (F–Xe, the film's atom first); contacts within 1.17 times their covalent radii and 0.7 Å of both atoms' shortest: none", "structure": {"cell_A": [[4.328, 0.0, 0.0], [0.0, 18.363, 0.0], [0.0, 0.0, 56.0]], "symbols": "Xe Xe Xe Xe Xe Xe Xe Xe Xe Xe Xe Xe Xe Xe Xe Xe Xe Xe Xe Xe Xe Xe Xe Xe Xe Xe Xe Ge F F F F Ge Ge F F F F Ge Ge F F F F Ge Ge F F F F Ge Ge F F F F Ge Ge F F F F Ge Ge F F F F Ge Ge F F F F Ge Ge F F F F Ge Ge F F F F Ge Ge F F F F Ge Ge F F F F Ge Ge F F F F Ge Ge F F F F Ge Ge F F F F Ge Ge F F F F Ge Ge F F F F Ge Ge F F F F Ge Ge F F F F Ge Ge F F F F Ge", "substrate_atoms": 27, "positions_from_the_learned_potential_A": [[4.31, 0.0, 7.44], [2.14, 3.06, 9.7], [4.3, 18.36, 11.91], [2.16, 3.06, 14.13], [0.0, 0.0, 16.29], [2.16, 3.06, 18.46], [0.05, 0.1, 20.66], [2.2, 2.99, 23.13], [0.05, 17.97, 25.04], [4.31, 6.12, 7.44], [2.14, 9.18, 9.7], [4.3, 6.12, 11.91], [2.16, 9.18, 14.13], [0.0, 6.12, 16.29], [2.16, 9.18, 18.46], [0.03, 6.24, 20.94], [2.29, 9.56, 23.83], [0.07, 6.03, 25.41], [4.31, 12.24, 7.44], [2.14, 15.3, 9.7], [4.3, 12.24, 11.91], [2.16, 15.3, 14.13], [0.0, 12.24, 16.29], [2.16, 15.3, 18.46], [0.07, 12.06, 20.8], [2.31, 15.29, 22.59], [0.36, 13.25, 25.56], [0.33, 9.52, 48.54], [3.68, 11.08, 48.56], [0.92, 6.7, 48.26], [3.52, 13.85, 48.04], [3.28, 8.71, 47.63], [2.16, 12.63, 47.65], [4.28, 6.22, 46.85], [1.02, 10.0, 46.69], [1.34, 14.07, 46.42], [3.06, 12.13, 46.07], [1.56, 7.64, 45.65], [2.34, 9.25, 45.46], [0.12, 12.32, 44.34], [3.61, 13.97, 44.11], [0.89, 9.54, 43.88], [3.61, 7.34, 43.56], [3.15, 11.58, 43.26], [2.22, 6.16, 43.22], [0.04, 9.1, 42.23], [1.01, 12.86, 42.19], [1.42, 7.9, 41.89], [3.04, 14.89, 41.57], [1.46, 10.45, 41.4], [2.31, 12.09, 41.12], [0.14, 5.83, 39.97], [3.62, 7.47, 39.71], [0.88, 12.22, 39.53], [3.61, 10.01, 39.22], [3.15, 14.25, 38.92], [2.22, 8.83, 38.88], [0.04, 11.77, 37.89], [1.01, 6.35, 37.85], [1.42, 10.57, 37.55], [3.04, 8.38, 37.23], [1.46, 13.12, 37.06], [2.31, 14.75, 36.78], [0.14, 8.5, 35.63], [3.62, 10.14, 35.37], [0.88, 14.89, 35.19], [3.61, 12.67, 34.87], [3.15, 7.73, 34.58], [2.22, 11.5, 34.54], [0.04, 14.43, 33.54], [1.01, 9.02, 33.51], [1.37, 13.2, 33.21], [3.04, 11.06, 32.87], [1.45, 6.61, 32.66], [2.3, 8.25, 32.43], [0.16, 11.33, 31.3], [3.69, 12.95, 31.1], [0.91, 8.44, 30.7], [3.49, 6.5, 30.35], [3.15, 10.58, 30.08], [2.1, 14.34, 29.92], [4.31, 7.96, 29.12], [1.08, 11.84, 29.1], [1.35, 6.73, 28.73], [3.05, 13.86, 28.49], [1.51, 9.47, 28.18], [2.47, 11.03, 28.22], [0.33, 0.34, 48.54], [3.68, 1.9, 48.56], [0.92, 15.88, 48.26], [3.52, 4.67, 48.04], [3.28, 17.89, 47.63], [2.16, 3.45, 47.65], [4.28, 15.4, 46.85], [1.02, 0.82, 46.69], [1.34, 4.89, 46.42], [3.06, 2.95, 46.07], [1.56, 16.82, 45.65], [2.34, 0.07, 45.46], [0.12, 3.14, 44.34], [3.61, 4.79, 44.11], [0.89, 0.35, 43.88], [3.61, 16.52, 43.56], [3.15, 2.4, 43.26], [2.22, 15.34, 43.22], [0.04, 18.28, 42.23], [1.01, 3.68, 42.19], [1.42, 17.08, 41.89], [3.04, 5.71, 41.57], [1.46, 1.27, 41.4], [2.31, 2.9, 41.12], [0.14, 15.01, 39.97], [3.62, 16.65, 39.71], [0.88, 3.04, 39.53], [3.61, 0.82, 39.22], [3.15, 5.06, 38.92], [2.22, 18.01, 38.88], [0.04, 2.58, 37.89], [1.01, 15.53, 37.85], [1.42, 1.39, 37.55], [3.04, 17.56, 37.23], [1.46, 3.94, 37.06], [2.31, 5.57, 36.78], [0.14, 17.68, 35.63], [3.62, 0.96, 35.37], [0.88, 5.71, 35.19], [3.61, 3.49, 34.87], [3.15, 16.92, 34.58], [2.22, 2.31, 34.54], [0.04, 5.25, 33.54], [1.01, 18.2, 33.51], [1.38, 4.02, 33.21], [3.06, 1.87, 32.87], [1.46, 15.79, 32.66], [2.3, 17.44, 32.43], [0.18, 2.15, 31.29], [3.72, 3.77, 31.11], [0.91, 17.6, 30.7], [3.49, 15.66, 30.33], [3.17, 1.43, 30.05], [2.11, 5.18, 29.93], [4.31, 17.13, 29.13], [1.09, 2.71, 29.09], [1.33, 15.9, 28.71], [3.07, 4.69, 28.51], [1.55, 0.32, 28.21], [2.48, 1.9, 28.2]], "relaxed_positions_A": [[4.31, 0.0, 7.44], [2.14, 3.06, 9.7], [4.3, 18.36, 11.91], [2.16, 3.06, 14.13], [0.0, 0.0, 16.29], [2.16, 3.06, 18.46], [0.04, 0.08, 20.66], [2.21, 3.01, 23.1], [0.04, 18.05, 25.09], [4.31, 6.12, 7.44], [2.14, 9.18, 9.7], [4.3, 6.12, 11.91], [2.16, 9.18, 14.13], [0.0, 6.12, 16.29], [2.16, 9.18, 18.46], [0.0, 6.26, 20.97], [2.26, 9.57, 23.88], [0.07, 6.03, 25.48], [4.31, 12.24, 7.44], [2.14, 15.3, 9.7], [4.3, 12.24, 11.91], [2.16, 15.3, 14.13], [0.0, 12.24, 16.29], [2.16, 15.3, 18.46], [0.09, 12.07, 20.83], [2.34, 15.32, 22.64], [0.46, 13.18, 25.62], [0.3, 9.55, 48.43], [3.66, 11.11, 48.45], [0.9, 6.73, 48.15], [3.5, 13.88, 47.93], [3.25, 8.74, 47.52], [2.13, 12.66, 47.54], [4.26, 6.25, 46.74], [0.99, 10.03, 46.58], [1.32, 14.1, 46.31], [3.04, 12.16, 45.96], [1.53, 7.67, 45.54], [2.32, 9.28, 45.35], [0.1, 12.35, 44.23], [3.59, 14.0, 44.01], [0.87, 9.57, 43.77], [3.59, 7.37, 43.45], [3.13, 11.61, 43.15], [2.2, 6.19, 43.11], [0.02, 9.13, 42.12], [0.98, 12.9, 42.08], [1.4, 7.93, 41.78], [3.02, 14.92, 41.46], [1.43, 10.48, 41.29], [2.28, 12.12, 41.01], [0.12, 5.86, 39.86], [3.59, 7.5, 39.6], [0.85, 12.25, 39.42], [3.59, 10.04, 39.11], [3.13, 14.28, 38.81], [2.2, 8.86, 38.77], [0.02, 11.8, 37.78], [0.98, 6.38, 37.74], [1.4, 10.6, 37.44], [3.02, 8.41, 37.12], [1.43, 13.15, 36.95], [2.28, 14.79, 36.67], [0.12, 8.53, 35.52], [3.59, 10.17, 35.26], [0.85, 14.92, 35.08], [3.59, 12.71, 34.77], [3.13, 7.76, 34.47], [2.2, 11.53, 34.43], [0.02, 14.46, 33.44], [0.98, 9.05, 33.4], [1.36, 13.21, 33.13], [3.02, 11.06, 32.78], [1.44, 6.62, 32.6], [2.28, 8.27, 32.35], [0.16, 11.33, 31.22], [3.68, 12.94, 31.03], [0.88, 8.47, 30.66], [3.55, 6.47, 30.33], [3.14, 10.56, 30.04], [2.11, 14.34, 29.92], [4.34, 7.92, 29.08], [1.05, 11.84, 29.1], [1.4, 6.74, 28.72], [3.02, 13.82, 28.48], [1.49, 9.46, 28.17], [2.44, 11.04, 28.18], [0.3, 0.37, 48.43], [3.66, 1.93, 48.45], [0.9, 15.91, 48.15], [3.5, 4.7, 47.93], [3.25, 17.92, 47.52], [2.13, 3.48, 47.54], [4.26, 15.43, 46.74], [0.99, 0.85, 46.58], [1.32, 4.92, 46.31], [3.04, 2.98, 45.96], [1.53, 16.85, 45.54], [2.32, 0.1, 45.35], [0.1, 3.17, 44.23], [3.59, 4.82, 44.01], [0.87, 0.38, 43.77], [3.59, 16.55, 43.45], [3.13, 2.43, 43.15], [2.2, 15.37, 43.11], [0.02, 18.31, 42.12], [0.98, 3.71, 42.08], [1.4, 17.12, 41.78], [3.02, 5.74, 41.46], [1.43, 1.3, 41.29], [2.28, 2.94, 41.01], [0.12, 15.04, 39.86], [3.59, 16.68, 39.6], [0.85, 3.07, 39.42], [3.59, 0.86, 39.11], [3.13, 5.1, 38.81], [2.2, 18.04, 38.77], [0.02, 2.61, 37.78], [0.98, 15.56, 37.74], [1.4, 1.42, 37.44], [3.02, 17.59, 37.12], [1.43, 3.97, 36.95], [2.28, 5.6, 36.67], [0.12, 17.71, 35.52], [3.59, 0.99, 35.26], [0.85, 5.74, 35.08], [3.59, 3.52, 34.77], [3.13, 16.95, 34.47], [2.2, 2.34, 34.43], [0.02, 5.28, 33.44], [0.98, 18.23, 33.4], [1.36, 4.03, 33.13], [3.05, 1.89, 32.78], [1.44, 15.8, 32.6], [2.28, 17.45, 32.35], [0.19, 2.15, 31.22], [3.73, 3.78, 31.05], [0.88, 17.62, 30.67], [3.51, 15.65, 30.31], [3.16, 1.42, 30.03], [2.14, 5.16, 29.94], [4.32, 17.11, 29.08], [1.07, 2.69, 29.1], [1.36, 15.91, 28.69], [3.05, 4.64, 28.49], [1.52, 0.31, 28.23], [2.45, 1.89, 28.18]], "largest_force_eV_per_A": 0.07}, "notes_on_the_results": {"warnings": ["The slab of GeF₂ carries a field, by which its levels are put 0.12 eV lower at the interface than in its middle. The values are less sure for that.", "The joined cell has rearranged, moving an atom of Xe in Xe by 1.2 Å, and another search could end elsewhere."]}, "run_times": ["structure search with the learned potential PET-MAD and D3 (147 atoms): 419 s on 16 vCPUs (Intel Xeon).", "r²SCAN+rVV10 potentials and edges of a bulk crystal in our DFT code, 2 runs (1 to 12 atoms): 4 to 6 s each on 16 vCPUs (AMD EPYC).", "HSE06 band edges of a bulk crystal in our DFT code, 2 runs (1 to 12 atoms): 6 to 11 s each on 16 vCPUs (AMD EPYC).", "r²SCAN+rVV10 relaxation of a slab in our DFT code, 3 runs (27 to 147 atoms): 31 to 638 s each on 16 vCPUs (AMD EPYC, Intel Xeon).", "r²SCAN+rVV10 single point of a slab in our DFT code, 3 runs (27 to 147 atoms): 17 to 441 s each on 16 vCPUs (AMD EPYC, Intel Xeon)."]}